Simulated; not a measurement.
{"material": "Pnma BiCuS₂(001) on Fd-3m Ge(100)", "family": "junctions of semiconductors and insulators", "design": {"substrate": "Ge", "film": "BiCuS2", "fit": 1}, "method": "One abrupt interface between two stoichiometric slabs in vacuum, at 0 K, with the film strained to the substrate. Indices are on the axes of each space group's standard setting. Each crystal was relaxed beforehand in r²SCAN+rVV10 in VASP. The learned potential PET-MAD ranked its faces and endings, and with D3 chose the arrangement, and but for magnetic metals and some other magnets set the film's thinning and inner displacements and each slab's far face, which DFT holds as they are. r²SCAN+rVV10 in our DFT code (PAW, 480 eV, dipole correction) relaxed up to 6 Å on each side of the interface, and the same atoms of each slab alone, for up to three pairs of endings. The values are those of the pair with the highest work of separation less the cost of its two cuts, which is the potential's. A further search with PET-MAD and D3 then tried the film's other turns and mirror images, with the endings that had ranked first. The best placing of each was relaxed in the same way. They're ranked against single points of the first search's leading pair on that build. Another orientation is ranked by its joined cell's energy, as far as that holds with and without the change in the bare film's. A lead of under 0.05 J/m² counts as a tie, or under 0.2 where a cell has rearranged. Band edges are those of the unstrained bulk crystals in HSE06, plus any spin–orbit shift, lined up by the atoms' potentials in each slab's middle, and followed to the interface along any field there. The spin–orbit shifts of BiCuS₂ are HSE06's own, on that build. They're how far the whole zone's edges move, against the mean potential, when the coupling is turned on. The spin–orbit shifts of Ge are from r²SCAN in VASP.", "check_against_measurements": {"summary": "The valence offsets were compared with published measurements on 103 pairs, whatever face was measured, and the conduction offsets on 40, many of them derived from measured gaps. They were 0.91 and 0.93 eV off (root mean square). Half of the valence offsets were within 0.38 eV, but 19 missed by over 1 eV, and the worst by 3.9 eV. Sorted afterwards, those with a face that is said to be made neutral by a partly filled plane, or with a warning of a field, did no better than predicting no change, and those with a gap of over 6 eV were about 1.2 eV off. The work and the dipole are unchecked. About a fifth of the library was added after this comparison: most of its magnets, ordered alloys and semimetals, every crystal of over 24 atoms, and those with Pr, Nd or a noble gas.", "properties": {"valence offset": {"bar": "missed, with a mean error in a change of 0.92 eV, against a bar of 0.35 and 1.76 for predicting no change", "least_change_taken_as_resolved": "0.95 eV"}, "conduction offset": {"bar": "missed, with a mean error in a change of 0.70 eV, against a bar of 0.35 and 1.42 for predicting no change", "least_change_taken_as_resolved": "0.95 eV"}}}, "known_limit": "Our DFT code often warns that a k-mesh, which is shifted off Γ, lacks the crystal's symmetry. For 107 bulk crystals with that warning, the HSE06 gaps were within 0.1 eV of VASP's. Its effect on the slabs is untested.", "warnings": ["Nothing tests how far the two crystals would react in time, or whether this interface could be grown. Other faces, endings or oxygen contents can give very different values."], "caution": "Some of these results are doubtful; see the notes after them.", "substrate": {"formula": "Ge", "space_group": "Fd-3m", "lattice_lengths_A": [5.658, 5.658, 5.658], "face": "(100)", "cells_in_the_ending": 1, "outer_planes_before_relaxing": "Ge, Ge at 1.4 Å, Ge at 2.8 Å", "hse06_gap_eV": 0.67, "r2scan_rvv10_gap_without_spin_orbit_coupling_eV": 0.44, "spin_orbit_coupling_included": true, "bare_ionisation_energy_eV": null, "bare_electron_affinity_eV": null}, "film": {"formula": "BiCuS2", "space_group": "Pnma", "lattice_lengths_A": [6.179, 3.892, 14.384], "face": "(001)", "cells_in_the_ending": 1, "outer_planes_before_relaxing": "CuS, S at 1.2 Å, Bi at 1.7 Å", "on_the_relaxed_bare_face": "each element's outermost atom lies at a depth of 0.0 Å for S, 0.7 Å for Cu and 1.7 Å for Bi", "note": "The lattice lengths are the unstrained crystal's, and the bare levels the strained film's.", "hse06_gap_eV": 1.08, "r2scan_rvv10_gap_without_spin_orbit_coupling_eV": 0.73, "spin_orbit_coupling_included": true, "bare_ionisation_energy_eV": 6.0, "bare_electron_affinity_eV": 4.92}, "fit": "2 cells of BiCuS₂(001) on 3 of Ge(100), with [010] along [01-1], in 48.0 Å² and 118 atoms; the film is strained by +2.8% and −2.9% in the plane and −0.4% along its normal", "values": {"valence_offset_eV": null, "conduction_offset_eV": null, "work_of_separation_J_per_m2": null, "shortest_distance_across_A": 2.32, "interface_dipole_eV": null, "alignment": null}, "standard_errors": {"valence_offset_eV": null, "conduction_offset_eV": null, "interface_dipole_eV": null}, "definitions": {"valence_offset_eV": "The film's valence edge less the substrate's.", "conduction_offset_eV": "The film's conduction edge less the substrate's.", "work_of_separation_J_per_m2": "The energy to part the interface into two relaxed slabs, with the film still strained.", "shortest_distance_across_A": "The shortest distance between an atom of the substrate and one of the film.", "interface_dipole_eV": "How far joining raises the film's levels against the substrate's, from where a common vacuum level puts them.", "standard_errors": "Rough allowances for tied endings, a field in a slab, charge in r²SCAN's bands or a semimetal's gap on the k-mesh. They aren't statistical, and leave out the method's own error."}, "search": ["Ge ends, before relaxing and in one cell of its face, in Ge, Ge at 1.4 Å, Ge at 2.8 Å", "BiCuS₂ ends, before relaxing and in one cell of its face, in CuS, S at 1.2 Å, Bi at 1.7 Å", "the far face of Ge, away from the interface, is capped with hydrogen, which the count of atoms includes"], "other_endings": null, "bonding": "shortest distance across 2.32 Å (Cu–Ge, the film's atom first); contacts within 1.17 times their covalent radii and 0.7 Å of both atoms' shortest: Cu–Ge 4.2 per nm² at 2.32–2.35 Å, S–Ge 4.2 per nm² at 2.35–2.51 Å", "structure": {"cell_A": [[0.0, 4.001, 0.0], [-12.002, 0.0, 0.0], [0.0, 0.0, 64.0]], "symbols": "Ge Ge Ge Ge Ge Ge Ge Ge Ge Ge Ge Ge Ge Ge Ge Ge H H Ge Ge Ge Ge Ge Ge Ge Ge Ge Ge Ge Ge Ge Ge Ge Ge H H Ge Ge Ge Ge Ge Ge Ge Ge Ge Ge Ge Ge Ge Ge Ge Ge H H S Cu S Bi Bi S Cu S S Cu S Bi Bi S Cu S S Cu S Bi Bi S Cu S S Cu S Bi Bi S Cu S S Cu S Bi Bi S Cu S S Cu S Bi Bi S Cu S S Cu S Bi Bi S Cu S S Cu S Bi Bi S Cu S", "substrate_atoms": 54, "positions_from_the_learned_potential_A": [[-8.0, 2.01, 7.57], [-8.0, 0.01, 8.95], [-6.0, 0.0, 10.35], [-6.0, 2.0, 11.78], [-8.0, 2.0, 13.19], [-8.0, 4.0, 14.61], [-6.0, 4.0, 16.02], [-6.0, 2.0, 17.44], [-8.0, 2.0, 18.85], [-8.0, 0.0, 20.26], [-6.0, 0.0, 21.68], [-6.0, 2.0, 23.09], [-8.0, 1.99, 24.58], [-8.06, 3.99, 26.06], [-5.93, 3.99, 27.34], [-5.02, 1.99, 28.47], [-6.81, 2.02, 6.62], [-9.19, 2.01, 6.63], [-4.0, 2.01, 7.57], [-4.0, 0.01, 8.95], [-2.0, 0.0, 10.35], [-2.0, 2.0, 11.78], [-4.0, 2.0, 13.19], [-4.0, 4.0, 14.61], [-2.0, 4.0, 16.02], [-2.0, 2.0, 17.44], [-4.0, 2.0, 18.85], [-4.0, 0.0, 20.26], [-2.0, 0.0, 21.68], [-2.0, 2.0, 23.09], [-4.01, 2.0, 24.43], [-4.04, 4.0, 25.78], [-2.11, 3.99, 27.26], [-2.53, 1.99, 28.61], [-2.81, 2.02, 6.62], [-5.19, 2.01, 6.63], [-12.0, 2.01, 7.57], [-12.0, 0.01, 8.95], [-10.0, 0.0, 10.35], [-10.0, 2.0, 11.78], [-0.0, 2.0, 13.19], [-12.0, 4.0, 14.61], [-10.0, 4.0, 16.02], [-10.0, 2.0, 17.44], [-12.0, 2.0, 18.85], [0.0, 0.0, 20.26], [-10.0, 0.0, 21.68], [-10.0, 2.0, 23.09], [-12.0, 2.0, 24.55], [-0.01, 3.99, 26.0], [-10.07, 3.99, 27.53], [-9.62, 1.99, 28.94], [-10.81, 2.02, 6.62], [-1.19, 2.01, 6.63], [-2.48, 1.98, 57.38], [-10.59, 1.97, 56.68], [-11.48, 3.97, 56.21], [-1.99, 3.99, 55.7], [-10.76, 1.99, 53.71], [-1.26, 1.98, 53.23], [-1.87, 3.99, 52.2], [-10.13, 3.98, 52.09], [-1.13, 3.99, 50.04], [-10.87, 3.99, 49.93], [-10.22, 1.99, 48.91], [-1.73, 1.99, 48.37], [-10.99, 3.99, 46.6], [-2.49, 3.99, 46.07], [-1.85, 1.98, 45.04], [-11.59, 1.98, 44.93], [-2.58, 1.99, 42.88], [-10.85, 1.98, 42.77], [-11.5, 3.99, 41.75], [-1.99, 3.99, 41.21], [-10.73, 1.98, 39.44], [-1.22, 1.99, 38.9], [-1.87, 3.99, 37.88], [-10.13, 3.98, 37.77], [-1.13, 3.99, 35.72], [-10.87, 3.99, 35.61], [-10.23, 1.98, 34.57], [-1.63, 1.99, 34.07], [-10.92, 4.0, 32.34], [-2.41, 3.99, 31.79], [-1.79, 1.98, 30.82], [-11.47, 1.99, 30.54], [-8.48, 1.98, 57.38], [-4.59, 1.97, 56.68], [-5.48, 3.97, 56.21], [-7.99, 3.99, 55.7], [-4.76, 1.99, 53.71], [-7.26, 1.98, 53.23], [-7.87, 3.99, 52.2], [-4.13, 3.98, 52.09], [-7.13, 3.99, 50.04], [-4.87, 3.99, 49.93], [-4.22, 1.99, 48.91], [-7.73, 1.99, 48.37], [-4.99, 3.99, 46.6], [-8.5, 3.99, 46.07], [-7.85, 1.98, 45.04], [-5.59, 1.98, 44.93], [-8.59, 1.99, 42.88], [-4.85, 1.98, 42.77], [-5.49, 3.99, 41.75], [-7.99, 3.99, 41.21], [-4.73, 1.98, 39.44], [-7.22, 1.99, 38.9], [-7.87, 3.99, 37.88], [-4.13, 3.98, 37.77], [-7.13, 3.99, 35.72], [-4.87, 3.99, 35.61], [-4.2, 1.98, 34.56], [-7.69, 1.99, 34.05], [-4.93, 3.99, 32.45], [-8.42, 3.99, 31.81], [-7.96, 1.99, 30.58], [-5.72, 1.99, 30.68]], "relaxed_positions_A": [[-8.0, 2.01, 7.57], [-8.0, 0.01, 8.95], [-6.0, 0.0, 10.35], [-6.0, 2.0, 11.78], [-8.0, 2.0, 13.19], [-8.0, 4.0, 14.61], [-6.0, 4.0, 16.02], [-6.0, 2.0, 17.44], [-8.0, 2.0, 18.85], [-8.0, 0.0, 20.26], [-6.0, 0.0, 21.68], [-6.0, 2.0, 23.09], [-8.0, 2.0, 24.57], [-8.04, 4.0, 26.04], [-5.92, 4.0, 27.34], [-4.98, 2.0, 28.43], [-6.81, 2.02, 6.62], [-9.19, 2.01, 6.63], [-4.0, 2.01, 7.57], [-4.0, 0.01, 8.95], [-2.0, 0.0, 10.35], [-2.0, 2.0, 11.78], [-4.0, 2.0, 13.19], [-4.0, 4.0, 14.61], [-2.0, 4.0, 16.02], [-2.0, 2.0, 17.44], [-4.0, 2.0, 18.85], [-4.0, 0.0, 20.26], [-2.0, 0.0, 21.68], [-2.0, 2.0, 23.09], [-4.01, 2.0, 24.43], [-4.0, 4.0, 25.78], [-2.07, 4.0, 27.26], [-2.5, 2.0, 28.62], [-2.81, 2.02, 6.62], [-5.19, 2.01, 6.63], [-12.0, 2.01, 7.57], [-12.0, 0.01, 8.95], [-10.0, 0.0, 10.35], [-10.0, 2.0, 11.78], [0.0, 2.0, 13.19], [-12.0, 4.0, 14.61], [-10.0, 4.0, 16.02], [-10.0, 2.0, 17.44], [-12.0, 2.0, 18.85], [0.0, 0.0, 20.26], [-10.0, 0.0, 21.68], [-10.0, 2.0, 23.09], [-11.99, 2.0, 24.55], [0.01, 4.0, 25.99], [-10.05, 4.0, 27.52], [-9.56, 2.0, 28.91], [-10.81, 2.02, 6.62], [-1.19, 2.01, 6.63], [-2.52, 1.99, 57.43], [-10.63, 1.98, 56.73], [-11.52, 3.98, 56.26], [-2.02, 3.99, 55.75], [-10.8, 1.99, 53.76], [-1.3, 1.99, 53.28], [-1.9, 3.99, 52.25], [-10.17, 3.99, 52.14], [-1.17, 3.99, 50.09], [-10.91, 3.99, 49.98], [-10.26, 1.99, 48.96], [-1.77, 1.99, 48.42], [-11.03, 3.99, 46.65], [-2.53, 3.99, 46.11], [-1.89, 1.99, 45.09], [-11.62, 1.99, 44.98], [-2.62, 1.99, 42.93], [-10.89, 1.99, 42.82], [-11.53, 3.99, 41.8], [-2.02, 3.99, 41.26], [-10.77, 1.99, 39.49], [-1.26, 1.99, 38.95], [-1.9, 3.99, 37.93], [-10.17, 3.99, 37.82], [-1.17, 3.99, 35.77], [-10.91, 3.99, 35.66], [-10.27, 1.99, 34.62], [-1.7, 1.99, 34.09], [-10.93, 3.99, 32.32], [-2.39, 3.99, 31.87], [-1.75, 1.99, 30.81], [-11.45, 1.99, 30.55], [-8.52, 1.99, 57.43], [-4.63, 1.98, 56.73], [-5.52, 3.98, 56.26], [-8.03, 3.99, 55.75], [-4.8, 1.99, 53.76], [-7.3, 1.99, 53.28], [-7.91, 3.99, 52.25], [-4.17, 3.99, 52.14], [-7.17, 3.99, 50.09], [-4.91, 3.99, 49.98], [-4.26, 1.99, 48.96], [-7.77, 1.99, 48.42], [-5.03, 3.99, 46.65], [-8.53, 3.99, 46.11], [-7.89, 1.99, 45.09], [-5.62, 1.99, 44.98], [-8.62, 1.99, 42.93], [-4.89, 1.99, 42.82], [-5.53, 3.99, 41.8], [-8.03, 3.99, 41.26], [-4.77, 1.99, 39.49], [-7.26, 1.99, 38.95], [-7.91, 3.99, 37.93], [-4.17, 3.99, 37.82], [-7.17, 3.99, 35.77], [-4.91, 3.99, 35.66], [-4.26, 1.99, 34.58], [-7.75, 1.99, 34.1], [-4.91, 3.99, 32.37], [-8.43, 3.99, 31.87], [-7.98, 1.99, 30.65], [-5.73, 1.99, 30.66]], "largest_force_eV_per_A": 0.023}, "notes_on_the_results": {"warnings": ["Alone, the slab of Ge has rearranged, moving an atom of Ge by 1.3 Å, much as in the joined cell. Its bare levels are that slab's, and the work is measured against it.", "The comparison with measurements was made on an earlier build than this pair's runs, and wasn't repeated on theirs.", "The comparison with measurements had no search of the whole zone, and took every spin–orbit shift from r²SCAN, so it doesn't test how the edges of BiCuS₂ are found here."], "why_null": "Values of bare_ionisation_energy_eV, bare_electron_affinity_eV, work_of_separation_J_per_m2, interface_dipole_eV, other_endings, valence_offset_eV, conduction_offset_eV and alignment that aren't known to be sound are left out."}, "run_times": ["structure search with the learned potential PET-MAD and D3 (118 atoms): 180 s on 16 vCPUs (AMD EPYC).", "r²SCAN+rVV10 potentials and edges of a bulk crystal in our DFT code, 2 runs (2 to 16 atoms): 3 to 9 s each on 16 vCPUs (AMD EPYC).", "HSE06 band edges of a bulk crystal in our DFT code (2 atoms): 4 s on 16 vCPUs (AMD EPYC).", "HSE06 band edges of a bulk crystal in our DFT code (16 atoms): 8 s on 60 vCPUs (AMD EPYC).", "r²SCAN+rVV10 relaxation of a slab in our DFT code, 3 runs (54 to 118 atoms): 136 to 924 s each on 16 vCPUs (Intel Xeon).", "r²SCAN+rVV10 single point of a slab in our DFT code, 3 runs (54 to 118 atoms): 30 to 192 s each on 16 vCPUs (AMD EPYC).", "structure search with the learned potential PET-MAD and D3 (118 atoms): 186 s on 16 vCPUs (AMD EPYC).", "r²SCAN+rVV10 single point of a slab in our DFT code, 2 runs (118 atoms): 161 to 281 s each on 16 vCPUs (AMD EPYC, Intel Xeon).", "r²SCAN+rVV10 single point of a slab in our DFT code, 4 runs (54 to 64 atoms): 48 to 147 s each on 8 vCPUs (AMD EPYC, Intel Xeon).", "potentials and band edges of a bulk crystal in our DFT code, in r²SCAN+rVV10, 2 runs (2 to 16 atoms): 7 s each on 16 vCPUs (AMD EPYC, Intel Xeon).", "r²SCAN+rVV10 relaxation of a slab in our DFT code (118 atoms): 250 s on 32 vCPUs (Intel Xeon).", "r²SCAN+rVV10 relaxation of a slab in our DFT code, 2 runs (54 to 64 atoms): 49 to 54 s each on 16 vCPUs (AMD EPYC).", "HSE06 band edges of Ge, at listed points and over the zone, in our DFT code (2 atoms): 8 s on 16 vCPUs (AMD EPYC).", "HSE06 band edges of BiCuS₂, at listed points and over the zone, in our DFT code (16 atoms): 25 s on 16 vCPUs (AMD EPYC).", "HSE06 band edges of BiCuS₂ over the zone, without and with spin–orbit coupling, each started from r²SCAN, in our DFT code (16 atoms): 782 s on 16 vCPUs (Intel Xeon)."]}